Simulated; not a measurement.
{"property": "nucleation of a metal on a surface: a small cluster, flat against heaped", "metal": "Ag", "atoms": 3, "substrate": "α-cristobalite SiO₂(101) with 2.4 OSiMe₃ and 2.4 OH per nm²", "series": ["Ag clusters on α-cristobalite SiO₂(101) with 2.4 OSiMe₃ and 2.4 OH per nm², by the number of atoms", "Clusters of 3 atoms on α-cristobalite SiO₂(101) with 2.4 OSiMe₃ and 2.4 OH per nm², by the metal", "Clusters of 3 Ag atoms, by the substrate"], "slab": "The slab was cut from the bulk crystal, with two sheets of tetrahedra. Its lowest layers are held at the bulk's places, and their cut bonds are capped with H. Its top was annealed with the learned potential PET-MAD-S 1.6, and r²SCAN+rVV10 then chose among several forms. SiMe₃ took the place of H in half of the silanols. Its cell has 160 atoms. The groups are crowded, and this is one of several ways to place them.", "method": "Plane-wave PAW DFT, with a dipole correction, a 2×2 k-mesh and 0.03 eV of Gaussian smearing, from which the energies are extrapolated to none. r²SCAN+rVV10 (cutoff 570 eV) chose the structures. PBEsol (510 eV) and rev-vdW-DF2 (510 eV) relaxed those again wherever they give a value, with no wider search. All are on r²SCAN+rVV10's lattice. In the DFT code each final energy had a search for lower electronic states with collinear spins, which doesn't try every magnetic order. There is no spin–orbit, zero-point or thermal term, and no vibrations were calculated. The free atom is in each method's lowest state, which needn't be the real atom's.", "search": "The learned potentials PET-MAD-S v1.6.0 and PET-OMat-S v1.0.0 (with D3) and a third one relaxed 474 random, grown and altered starts, some of them as deep as the lone adatom, and any that split or came within 4.3 Å of its periodic image was dropped. r²SCAN+rVV10 at 450 eV on a 1×1 k-mesh shifted off Γ began to relax 31 of their low structures, and went on with 10, of which 4 had the full settings. A potential also chose some of the relaxations' steps, but every structure here ends on DFT's own forces (at most 0.06 eV/Å, or 0.08 in the other relaxed methods).", "definitions": "A cluster is heaped if an atom sits on top of others, or stands over 1.2 Å above one and clearly further from the slab, so an upright one counts. Any other is called flat, and can be tilted, puckered or even three-dimensional. Either may be a saddle. One under which a bond of the slab has parted counts apart, as reacted. Reactions, alloying and defects weren't searched for. But for their difference, the energies are of the lower of flat and heaped, and a positive binding is a gain.", "known_errors": "This method missed our own marks against measurements. In r²SCAN+rVV10, dimers' binding on metals had a median error of 47% (0.09 eV; always guessing the measured median gives 34%), too strong in 6 of 14, with the right sign in 10 of 11 changes over 0.1 eV. Lone atoms' binding, nearly all on metals, had a median error of 26% (0.53 eV; always guessing the measured median gives 15%), too strong in 21 of 26, with the right sign in 48 of 62 changes over 0.1 eV. Whether the flat cluster of six is the lower gave the observed wetting in 50 of 59 pairs, and wrongly said 'wets' in 9 and 'does not wet' in 0, while guessing that metals alone are wetted gets 50. No nitride, silica or passivated face was among these. A search of twice the effort from another seed, on 25 random pairs of this sort, ended over 0.1 eV lower for 8 of 129 structures and as much higher for 1 (by at most 1.2 eV, or 11% of that one's binding against free atoms). It found 6 forms that the first hadn't, and missed 3. With a denser mesh (and a metal one layer thicker) or a wider sheet, the binding per atom of 12 clusters of four against free atoms moved by at most 0.09 eV (2%). Heaped less flat moved by at most 0.11 eV (10% of its mean size), but for one case whose new search missed the lowest heap, by 2.0 eV.", "doubts": ["Some of these results are doubtful; see the notes after them."], "note": "Its flat form's atoms differ in height by 1.2 Å, so that form isn't a level layer.", "energies_eV": {"heaped less flat, for the whole cluster (positive if flat is lower)": {"r²SCAN+rVV10": -0.14, "PBEsol": -0.14, "rev-vdW-DF2": -0.22}, "binding per atom, against lone adatoms": {"r²SCAN+rVV10": 0.96, "PBEsol": 1.07, "rev-vdW-DF2": 0.88}, "binding of the last atom, against a lone adatom": {"r²SCAN+rVV10": 0.95, "PBEsol": 1.07, "rev-vdW-DF2": 0.83}, "energy per atom over the bulk metal": {"r²SCAN+rVV10": 1.75, "PBEsol": 1.8, "rev-vdW-DF2": 1.58}, "binding per atom, against free atoms": {"r²SCAN+rVV10": 1.42, "PBEsol": 1.29, "rev-vdW-DF2": 1.19}}, "agreement_on_the_sign": {"heaped less flat, for the whole cluster (positive if flat is lower)": "all 3 methods agree", "binding per atom, against lone adatoms": "all 3 methods agree"}, "structures_in_r²SCAN+rVV10": {"surface_cell_ang": [[12.86, 0.0], [-2.05, 12.69]], "flat": {"shape": "planar", "raised_atoms": 0, "distances_between_neighbours_ang": [2.56, 2.69, 2.74], "each_atom's_nearest_in_the_slab_ang": ["H 2.16, O 2.43", "H 2.42, H 2.70", "H 2.31, H 2.44, H 2.57, C 2.73, O 2.81, O 2.92"], "heights_over_the_clean_slab's_highest_atom_but_H_ang": [-1.63, -0.39, -1.59], "largest_move_of_a_slab_atom_but_H_ang": 3.23, "bader_charge_e": 0.09, "atoms'_Hirshfeld_moments_muB": [0.1, 0.5, 0.1], "moment_of_the_cell_muB": 1.0, "highest_filled_and_lowest_empty_level_on_the_mesh_from_the_vacuum_eV": [-3.04, -2.23], "binding_within_the_cluster_lifted_off_and_frozen_eV": 2.87, "binding_of_that_frozen_cluster_to_the_slab_eV": 1.25, "distance_to_its_periodic_image_ang": 10.4, "atoms_from_its_middle_ang": ["Ag -0.60 1.33 -0.43", "Ag 1.37 -0.11 0.81", "Ag -0.77 -1.22 -0.39"], "nearest_slab_atoms_ang": ["H 0.39 3.01 0.50", "H 0.37 -3.10 0.35", "H 2.38 -0.36 -1.37", "O -1.09 2.88 -2.24", "H -1.94 -2.31 1.45", "H -0.63 -3.71 -1.02", "H 3.02 1.99 1.21", "C 0.36 -3.70 -0.58", "O -1.18 -1.68 -3.13", "H 1.06 -3.23 -1.28", "O -2.75 -3.04 -1.53", "H -1.49 3.75 -2.16", "C 0.70 4.06 0.37", "H -3.64 0.60 -0.31", "C -2.43 -3.29 1.33", "O -0.23 0.79 -3.54", "H 0.08 4.52 -0.40", "H -3.77 2.33 -0.59", "O 2.91 -0.22 -2.17"]}, "heaped": {"shape": "planar", "raised_atoms": 1, "distances_between_neighbours_ang": [2.59, 2.7, 2.71], "each_atom's_nearest_in_the_slab_ang": ["O 2.40, H 2.62, O 2.69, H 2.72", "H 2.20, H 2.42", "H 2.85, H 3.04, H 3.19"], "heights_over_the_clean_slab's_highest_atom_but_H_ang": [-1.88, -1.1, 0.09], "largest_move_of_a_slab_atom_but_H_ang": 1.13, "bader_charge_e": 0.12, "atoms'_Hirshfeld_moments_muB": [0.1, 0.2, 0.5], "moment_of_the_cell_muB": 1.0, "highest_filled_and_lowest_empty_level_on_the_mesh_from_the_vacuum_eV": [-3.34, -2.55], "binding_within_the_cluster_lifted_off_and_frozen_eV": 2.87, "binding_of_that_frozen_cluster_to_the_slab_eV": 1.4, "distance_to_its_periodic_image_ang": 10.6, "atoms_from_its_middle_ang": ["Ag 0.88 0.83 -0.92", "Ag 0.09 -1.51 -0.13", "Ag -0.97 0.68 1.05"], "nearest_slab_atoms_ang": ["H -0.77 -3.53 0.09", "O 2.47 2.42 -1.74", "H 1.87 -1.44 -1.76", "O -1.15 1.75 -2.43", "H -1.69 -2.79 1.44", "H 1.40 2.59 1.09", "H -0.92 3.50 0.58", "H 3.70 0.36 -1.12", "C -1.68 -3.61 0.71", "H -2.62 -1.30 -1.33", "H 3.36 -0.17 0.52", "H -3.47 -1.08 0.19", "O 2.59 -1.41 -2.44", "H 0.90 -4.58 -0.94", "C 2.46 2.88 1.10", "H -1.50 2.63 -2.28"]}}, "lone_adatom": {"binding_against_the_free_atom_eV": {"r²SCAN+rVV10": 0.46, "PBEsol": 0.22, "rev-vdW-DF2": 0.31}, "in_r²SCAN+rVV10": {"each_atom's_nearest_in_the_slab_ang": ["O 2.78, H 2.84, O 3.05, H 3.07, H 3.14"], "heights_over_the_clean_slab's_highest_atom_but_H_ang": [-1.72], "largest_move_of_a_slab_atom_but_H_ang": 0.07, "bader_charge_e": 0.07, "atoms'_Hirshfeld_moments_muB": [0.7], "moment_of_the_cell_muB": 1.0, "highest_filled_and_lowest_empty_level_on_the_mesh_from_the_vacuum_eV": [-3.98, -2.85]}}, "free_atom's_unpaired_electrons": {"r²SCAN+rVV10": 1.0, "PBEsol": 1.0, "rev-vdW-DF2": 1.0, "HSE06+D3(BJ)": 1.0}, "bulk_metal_cohesive_energy_eV": {"r²SCAN+rVV10": 3.17, "PBEsol": 3.09, "rev-vdW-DF2": 2.77}, "clean_slab_in_r²SCAN+rVV10": {"band_edges_from_the_vacuum_on_a_2x2_mesh_through_Gamma_eV": [-6.86, -0.93]}, "other_runs": "Those of the lone adatom, the clean slab and the other references are in this pair's record of two atoms, and each smaller cluster's in its own.", "notes_on_the_results": {"doubts": ["The lone adatom lies 1.7 Å below the slab's highest atom but H, and so in the surface or a hollow of it.", "Under the flat cluster of 2, a slab atom over 4.5 Å away moved by 1.1 Å, so its energy may include a change of the surface itself.", "An atom of the flat cluster of 2 lies 1.9 Å below the slab's highest atom but H, and so in the surface or a hollow of it.", "An atom of the heaped cluster of 2 lies 1.9 Å below the slab's highest atom but H, and so in the surface or a hollow of it.", "Under the flat cluster, a slab atom over 4.5 Å away moved by 3.0 Å, so its energy may include a change of the surface itself.", "An atom of the flat cluster lies 1.6 Å below the slab's highest atom but H, and so in the surface or a hollow of it.", "Under the heaped cluster, a slab atom over 4.5 Å away moved by 1.1 Å, so its energy may include a change of the surface itself.", "An atom of the heaped cluster lies 1.9 Å below the slab's highest atom but H, and so in the surface or a hollow of it."]}, "run_times": ["relaxations with a learned potential, and not DFT, 4 runs (163 atoms): 1 to 28 s each on one shared H100.", "search for a cluster's structures on the learned potential PET-MAD-S v1.6.0 (163 atoms): 2,218 s on 8 vCPUs (AMD EPYC).", "search for a cluster's structures on the learned potential PET-OMat-S v1.0.0 (163 atoms): 1,236 s on 8 vCPUs (Intel Xeon).", "r²SCAN+rVV10 points of a first look at a cluster, in the DFT code, 9 runs (163 atoms): 12 to 17 s each on one H100.", "r²SCAN+rVV10 points of a first look at a cluster (first steps chosen on PET-OMat-S v1.0.0, corrected to them), in the DFT code, 10 runs (163 atoms): 18 to 38 s each on one H100.", "r²SCAN+rVV10 points of a first look at a cluster (first steps chosen on PET-MAD-S v1.6.0, corrected to them), in the DFT code, 12 runs (163 atoms): 21 to 33 s each on one H100.", "r²SCAN+rVV10 points that relax a cluster (first steps chosen on PET-MAD-S v1.6.0, corrected to them), in the DFT code, 6 runs (163 atoms): 49 to 76 s each on one H100.", "r²SCAN+rVV10 points that relax a cluster, in the DFT code, 4 runs (163 atoms): 15 to 20 s each on one H100.", "r²SCAN+rVV10 points that relax a cluster, with the search for lower states (first steps chosen on PET-MAD-S v1.6.0, corrected to them), in the DFT code, 2 runs (163 atoms): 41 to 44 s each on one H100.", "r²SCAN+rVV10 points that relax a cluster, with the search for lower states, in the DFT code, 2 runs (163 atoms): 42 to 79 s each on one H100.", "search for a cluster's structures at the lone adatom's depth, on the learned potential PET-MAD-S v1.6.0, 2 runs (163 atoms): 355 to 545 s each on 16 vCPUs (AMD EPYC, Intel Xeon).", "search for a cluster's structures at the lone adatom's depth, on the learned potential PET-OMat-S v1.0.0, 2 runs (163 atoms): 410 to 524 s each on 16 vCPUs (AMD EPYC).", "PBEsol points that relax a cluster, with the search for lower states (first steps chosen on PET-MAD-S v1.6.0, corrected to them), in the DFT code (163 atoms): 56 s on one H100.", "rev-vdW-DF2 points that relax a cluster, with the search for lower states (first steps chosen on PET-MAD-S v1.6.0, corrected to them), in the DFT code (163 atoms): 61 s on one H100.", "r²SCAN+rVV10 single points of a cluster lifted off its slab, with the search for lower states, in the DFT code, 2 runs (3 atoms): 10 s each on one H100.", "PBEsol points that relax a cluster, with the search for lower states, in the DFT code (163 atoms): 44 s on one H100.", "rev-vdW-DF2 points that relax a cluster, with the search for lower states, in the DFT code (163 atoms): 46 s on one H100."]}